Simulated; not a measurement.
{"material": "P-6m2 NbN(10-11) on R-3m MgAl₂Se₄(0001)", "family": "metals on semiconductors and insulators", "design": {"substrate": "MgAl2Se4", "film": "NbN P-6m2", "fit": 1}, "method": "One abrupt interface between two stoichiometric slabs in vacuum, at 0 K, with the film strained to the substrate. Indices are on the axes of each space group's standard setting. Each crystal was relaxed beforehand in r²SCAN+rVV10 in VASP. The learned potential PET-MAD ranked its faces and endings, and with D3 chose the arrangement, and but for magnetic metals and some other magnets set the film's thinning and inner displacements and each slab's far face, which DFT holds as they are. r²SCAN+rVV10 in our DFT code (PAW, 480 eV, dipole correction) relaxed up to 6 Å on each side of the interface, and the same atoms of each slab alone, for up to three pairs of endings. The values are those of the pair with the highest work of separation less the cost of its two cuts, which is the potential's less what the bare slabs gain in DFT. Band edges are those of the unstrained bulk crystals in HSE06, plus any spin–orbit shift from r²SCAN in VASP, lined up by the atoms' potentials in each slab's middle, and followed to the interface along any field there.", "check_against_measurements": {"summary": "The barriers were compared with published measurements on 249 pairs, whatever face was measured and with a pair's two barriers related by its measured gap, and were 0.45 eV off for electrons and 0.53 for holes (root mean square), with the largest misses on wide gaps. Their differences between two substrates under one metal beat predicting none, though for electrons only narrowly without the gaps of over 5 eV, but those between two metals on one substrate didn't: they were 0.44 eV off against 0.38, though 70% of those measured at 0.2 eV or more had the right sign. The works were compared with those of 62 pairs, mostly from liquid drops on ceramics or glass and then raised by 28% (the median by which the solid metals' calculated surface energies exceed their liquids' measured surface tensions), and were 0.76 J/m² too high on average, most of all on nitrides, SiC and diamond, and their differences were worse than predicting none (1.04 against 0.54 J/m²). The dipole is unchecked. Where two metals' barriers were calculated to differ by 0.65 eV or more, the measured difference was typically a third of that, so a ranking of metals is the calculation's, and may not hold in real contacts. The 25 electron barriers that were calculated at 0.6 eV or less, with 1.5 eV or more for holes, were 0.5 eV too low on average. About a fifth of the library was added after this comparison: most of its magnets, ordered alloys and semimetals, every crystal of over 24 atoms, and those with Pr, Nd or a noble gas. Eleven electron barriers with those metals, seven of them Cr's, were then 0.77 eV off, or 0.43 without Cr on BN, which was 2.2 eV too low. Three more were stopped unfinished.", "properties": {"electron barrier": {"bar": "missed, with an error in a change of substrate of 0.63 eV, against a bar of 0.40 and 1.31 for predicting no change", "least_change_taken_as_resolved": "0.65 eV"}, "hole barrier": {"bar": "missed, with an error in a change of substrate of 0.80 eV, against a bar of 0.40 and 1.71 for predicting no change", "least_change_taken_as_resolved": "0.8 eV"}}, "failed": {"a barrier's change between two metals on one substrate": "an error of 0.44 eV, against a bar of 0.40 and 0.38 for predicting no change", "work of separation": "an error in a change of 1.04 J/m², against a bar of 0.45 and 0.54 for predicting no change"}}, "known_limit": "Against measurements of liquid metals on crystals with a gap, this method's works of separation did worse than predicting no change. They are those of ideal, clean faces, and can be many times the measured ones, above all on diamond, SiC and nitrides. Our DFT code often warns that a k-mesh, which is shifted off Γ, lacks the crystal's symmetry. For 107 bulk crystals with that warning, the HSE06 gaps were within 0.1 eV of VASP's. Its effect on the slabs is untested.", "warnings": ["Nothing tests how far the two crystals would react in time, or whether this interface could be grown. Other faces, endings or oxygen contents can give very different values."], "caution": "Some of these results are doubtful; see the notes after them.", "substrate": {"formula": "MgAl2Se4", "space_group": "R-3m", "lattice_lengths_A": [3.874, 3.874, 38.571], "face": "(0001)", "cells_in_the_ending": 1, "outer_planes_before_relaxing": "Se, Al at 1.1 Å", "on_the_relaxed_bare_face": "each element's outermost atom lies at a depth of 0.0 Å for Se, 1.1 Å for Al and 4.8 Å for Mg", "hse06_gap_eV": 1.96, "r2scan_rvv10_gap_without_spin_orbit_coupling_eV": 1.75, "spin_orbit_coupling_included": true, "bare_ionisation_energy_eV": 5.39, "bare_electron_affinity_eV": 3.43}, "film": {"formula": "NbN", "space_group": "P-6m2", "lattice_lengths_A": [2.948, 2.948, 2.873], "face": "(10-11)", "cells_in_the_ending": 1, "outer_planes_before_relaxing": "Nb, N at 0.3 Å, Nb at 1.9 Å, N at 2.2 Å", "on_the_relaxed_bare_face": "each element's outermost atom lies at a depth of 0.0 Å for Nb and 0.3 Å for N", "note": "The lattice lengths are the unstrained crystal's, and the bare levels the strained film's.", "bare_work_function_eV": 3.53}, "fit": "9 cells of NbN(10-11) on 8 of MgAl₂Se₄(0001), with [10-1-2] along [1-210], in 104.0 Å² and 238 atoms; the film is strained by +1.2% and +0.8% in the plane and −0.4% along its normal", "values": {"electron_barrier_eV": 0.03, "hole_barrier_eV": 1.93, "work_of_separation_J_per_m2": 0.9, "shortest_distance_across_A": 2.74, "interface_dipole_eV": 0.08}, "standard_errors": {"electron_barrier_eV": 0.2, "hole_barrier_eV": 0.2, "interface_dipole_eV": 0.2}, "definitions": {"electron_barrier_eV": "The substrate's conduction edge less the Fermi level.", "hole_barrier_eV": "The Fermi level less the substrate's valence edge.", "work_of_separation_J_per_m2": "The energy to part the interface into two relaxed slabs, with the film still strained.", "shortest_distance_across_A": "The shortest distance between an atom of the substrate and one of the film.", "interface_dipole_eV": "How far joining raises the film's levels against the substrate's, from where a common vacuum level puts them.", "standard_errors": "Rough allowances for tied endings, a field in a slab, charge in r²SCAN's bands or a semimetal's gap on the k-mesh. They aren't statistical, and leave out the method's own error."}, "search": ["the learned potential PET-MAD, with D3's dispersion, relaxed 32 placings, and has a work of separation of 0.98 J/m² for this one", "MgAl₂Se₄ ends, before relaxing and in one cell of its face, in Se, Al at 1.1 Å", "NbN ends, before relaxing and in one cell of its face, in Nb, N at 0.3 Å, Nb at 1.9 Å, N at 2.2 Å"], "other_endings": [], "bonding": "shortest distance across 2.74 Å (Nb–Se, the film's atom first); contacts within 1.17 times their covalent radii and 0.7 Å of both atoms' shortest: Nb–Se 9.6 per nm² at 2.74–3.23 Å", "structure": {"cell_A": [[-7.748, 0.0, 0.0], [3.874, -13.42, 0.0], [0.0, 0.0, 50.4]], "symbols": "Se Al Se Mg Se Al Se Se Al Se Mg Se Al Se Se Al Se Mg Se Al Se Se Al Se Mg Se Al Se Se Al Se Mg Se Al Se Se Al Se Mg Se Al Se Se Al Se Mg Se Al Se Se Al Se Mg Se Al Se Se Al Se Mg Se Al Se Se Al Se Mg Se Al Se Se Al Se Mg Se Al Se Se Al Se Mg Se Al Se Se Al Se Mg Se Al Se Se Al Se Mg Se Al Se Se Al Se Mg Se Al Se Se Al Se Mg Se Al Se N Nb N Nb N Nb N Nb N Nb N Nb N Nb N Nb N Nb N Nb N Nb N Nb N Nb N Nb N Nb N Nb N Nb N Nb N Nb N Nb N Nb N Nb N Nb N Nb N Nb N Nb N Nb N Nb N Nb N Nb N Nb N Nb N Nb N Nb N Nb N Nb N Nb N Nb N Nb N Nb N Nb N Nb N Nb N Nb N Nb N Nb N Nb N Nb N Nb N Nb N Nb N Nb N Nb N Nb N Nb N Nb N Nb N Nb N Nb N Nb N Nb N Nb N Nb", "substrate_atoms": 112, "positions_from_the_learned_potential_A": [[0.0, -8.96, 6.91], [-1.93, -7.84, 7.97], [-1.94, -7.83, 10.25], [-0.0, -8.95, 11.69], [-0.0, -6.71, 13.12], [-1.94, -10.07, 15.41], [0.0, -8.95, 16.46], [-0.0, -6.71, 19.78], [-0.0, -8.95, 20.83], [0.0, -8.95, 23.11], [-1.94, -10.07, 24.54], [-1.93, -7.85, 26.0], [-1.85, -7.9, 28.27], [-2.09, -10.11, 29.5], [-1.93, -5.61, 6.91], [-3.87, -4.49, 7.97], [-3.87, -4.47, 10.25], [-1.94, -5.59, 11.69], [-1.94, -3.36, 13.12], [-3.87, -6.71, 15.41], [-1.94, -5.59, 16.46], [-1.94, -3.36, 19.78], [-1.94, -5.59, 20.83], [-1.94, -5.59, 23.11], [-3.87, -6.71, 24.54], [-3.89, -4.46, 25.95], [-3.95, -4.47, 28.22], [-3.71, -6.66, 29.3], [-3.87, -2.25, 6.91], [-5.81, -1.13, 7.97], [-5.81, -1.12, 10.25], [-3.87, -2.24, 11.69], [-3.87, -0.0, 13.12], [-5.81, -3.36, 15.41], [-3.87, -2.24, 16.46], [-3.87, -0.0, 19.78], [-3.87, -2.24, 20.83], [-3.87, -2.24, 23.11], [-5.81, -3.36, 24.54], [-5.78, -1.14, 26.01], [-5.72, -1.13, 28.28], [-5.9, -3.38, 29.39], [-3.87, -8.96, 6.91], [1.94, -7.84, 7.97], [1.94, -7.83, 10.25], [-3.87, -8.95, 11.69], [-3.87, -6.71, 13.12], [1.94, -10.07, 15.41], [-3.87, -8.95, 16.46], [-3.87, -6.71, 19.78], [-3.87, -8.95, 20.83], [-3.87, -8.95, 23.11], [1.94, -10.07, 24.54], [1.97, -7.83, 25.99], [2.03, -7.81, 28.27], [1.83, -10.05, 29.3], [-5.81, -5.61, 6.91], [0.0, -4.49, 7.97], [0.0, -4.47, 10.25], [-5.81, -5.59, 11.69], [-5.81, -3.36, 13.12], [-0.0, -6.71, 15.41], [-5.81, -5.59, 16.46], [-5.81, -3.36, 19.78], [-5.81, -5.59, 20.83], [-5.81, -5.59, 23.11], [-0.0, -6.71, 24.54], [-0.03, -4.48, 26.05], [-0.06, -4.49, 28.33], [0.11, -6.77, 29.31], [0.0, -2.25, 6.91], [-1.93, -1.13, 7.97], [-1.94, -1.12, 10.25], [-0.0, -2.24, 11.69], [-0.0, -0.0, 13.12], [-1.94, -3.36, 15.41], [0.0, -2.24, 16.46], [-0.0, -0.0, 19.78], [-0.0, -2.24, 20.83], [0.0, -2.24, 23.11], [-1.94, -3.36, 24.54], [-1.92, -1.11, 25.96], [-1.87, -1.13, 28.23], [-2.08, -3.34, 29.32], [1.94, -12.32, 6.91], [0.0, -11.2, 7.97], [0.0, -11.18, 10.25], [1.94, -12.3, 11.69], [1.94, -10.07, 13.12], [-0.0, -13.42, 15.41], [1.94, -12.3, 16.46], [1.94, -10.07, 19.78], [1.94, -12.3, 20.83], [1.94, -12.3, 23.11], [-3.87, 0.0, 24.54], [-0.04, -11.17, 25.99], [-0.08, -11.15, 28.27], [0.12, -13.38, 29.27], [-1.93, -12.32, 6.91], [-3.87, -11.2, 7.97], [-3.87, -11.18, 10.25], [-1.94, -12.3, 11.69], [-1.94, -10.07, 13.12], [-3.87, -13.42, 15.41], [-1.94, -12.3, 16.46], [-1.94, -10.07, 19.78], [-1.94, -12.3, 20.83], [-1.94, -12.3, 23.11], [0.0, 0.0, 24.54], [-3.88, -11.2, 26.05], [-3.95, -11.22, 28.33], [-7.64, -0.09, 29.34], [-1.94, -4.25, 43.49], [-0.48, -5.74, 43.24], [0.1, -4.25, 41.67], [-2.11, -4.25, 41.37], [-1.61, -5.74, 39.77], [0.04, -4.25, 39.46], [0.55, -5.74, 37.88], [-1.67, -5.74, 37.56], [-1.16, -4.25, 35.97], [0.49, -5.74, 35.67], [-2.88, -5.74, 34.07], [-1.22, -4.25, 33.73], [-0.75, -5.73, 32.22], [0.94, -7.21, 31.91], [-5.82, -2.76, 43.49], [-4.35, -4.25, 43.24], [-3.78, -2.76, 41.67], [-5.99, -2.76, 41.37], [-5.48, -4.25, 39.77], [-3.84, -2.76, 39.46], [-3.32, -4.25, 37.88], [-5.54, -4.25, 37.56], [-5.04, -2.76, 35.97], [-3.38, -4.25, 35.66], [1.0, -4.24, 34.06], [-5.08, -2.75, 33.72], [-4.6, -4.26, 32.22], [-2.94, -5.78, 31.91], [-1.94, -1.27, 43.49], [-0.48, -2.76, 43.24], [0.1, -1.27, 41.67], [-2.11, -1.27, 41.37], [-1.61, -2.76, 39.77], [0.04, -1.27, 39.46], [0.55, -2.76, 37.88], [-1.67, -2.76, 37.56], [-1.16, -1.27, 35.98], [0.49, -2.76, 35.66], [-2.88, -2.76, 34.07], [-1.22, -1.27, 33.74], [-0.74, -2.75, 32.21], [0.98, -4.24, 31.9], [-1.94, -13.2, 43.49], [-4.35, -1.27, 43.24], [0.1, -13.2, 41.67], [-2.11, -13.2, 41.37], [-5.48, -1.27, 39.77], [0.04, -13.2, 39.46], [-3.32, -1.27, 37.88], [-5.54, -1.27, 37.56], [-1.16, -13.19, 35.98], [-3.38, -1.27, 35.67], [-6.75, -1.27, 34.06], [-1.22, -13.19, 33.73], [-4.62, -1.27, 32.21], [-2.89, -2.76, 31.89], [1.93, -11.71, 43.49], [3.4, -13.2, 43.24], [-3.78, -11.71, 41.67], [1.76, -11.71, 41.37], [2.27, -13.2, 39.77], [-3.84, -11.71, 39.46], [-3.32, -13.2, 37.88], [2.21, -13.2, 37.56], [2.72, -11.7, 35.98], [-3.38, -13.2, 35.67], [0.99, -13.2, 34.07], [2.65, -11.7, 33.75], [3.12, -13.19, 32.26], [-6.82, -1.23, 31.92], [-1.94, -10.22, 43.49], [-0.48, -11.71, 43.24], [0.1, -10.22, 41.67], [-2.11, -10.22, 41.37], [-1.61, -11.71, 39.77], [0.04, -10.22, 39.46], [0.55, -11.7, 37.88], [-1.67, -11.7, 37.56], [-1.16, -10.21, 35.97], [0.49, -11.7, 35.67], [-2.87, -11.7, 34.06], [-1.21, -10.22, 33.72], [-0.72, -11.71, 32.21], [0.95, -13.21, 31.9], [1.93, -8.72, 43.49], [-4.35, -10.22, 43.24], [-3.78, -8.73, 41.67], [1.76, -8.72, 41.37], [2.27, -10.21, 39.77], [-3.84, -8.72, 39.46], [-3.32, -10.21, 37.88], [2.21, -10.21, 37.56], [-5.03, -8.72, 35.98], [-3.38, -10.21, 35.66], [0.99, -10.21, 34.07], [-5.09, -8.72, 33.74], [-4.61, -10.21, 32.23], [-2.93, -11.72, 31.91], [-1.94, -7.23, 43.49], [-0.48, -8.73, 43.24], [0.1, -7.23, 41.67], [-2.11, -7.23, 41.37], [-1.61, -8.72, 39.77], [0.04, -7.23, 39.46], [0.55, -8.72, 37.88], [-1.67, -8.72, 37.56], [-1.16, -7.23, 35.98], [0.49, -8.72, 35.67], [-2.87, -8.73, 34.06], [-1.22, -7.23, 33.73], [-0.73, -8.71, 32.21], [1.0, -10.21, 31.88], [-5.82, -5.74, 43.49], [-4.35, -7.24, 43.24], [-3.78, -5.74, 41.67], [-5.99, -5.74, 41.37], [-5.48, -7.23, 39.77], [-3.84, -5.74, 39.46], [-3.32, -7.23, 37.88], [-5.54, -7.23, 37.56], [-5.04, -5.74, 35.98], [-3.38, -7.23, 35.67], [0.99, -7.23, 34.08], [-5.1, -5.74, 33.74], [-4.62, -7.24, 32.25], [-2.91, -8.72, 31.91]], "relaxed_positions_A": [[0.0, -8.96, 6.91], [-1.93, -7.84, 7.97], [-1.94, -7.83, 10.25], [0.0, -8.95, 11.69], [0.0, -6.71, 13.12], [-1.94, -10.07, 15.41], [0.0, -8.95, 16.46], [0.0, -6.71, 19.78], [0.0, -8.95, 20.83], [0.0, -8.95, 23.11], [-1.94, -10.07, 24.54], [-1.93, -7.84, 25.99], [-1.83, -7.9, 28.28], [-2.08, -10.14, 29.43], [-1.93, -5.61, 6.91], [-3.87, -4.49, 7.97], [-3.87, -4.47, 10.25], [-1.94, -5.59, 11.69], [-1.94, -3.36, 13.12], [-3.87, -6.71, 15.41], [-1.94, -5.59, 16.46], [-1.94, -3.36, 19.78], [-1.94, -5.59, 20.83], [-1.94, -5.59, 23.11], [-3.87, -6.71, 24.54], [-3.87, -4.46, 25.95], [-3.95, -4.54, 28.22], [-3.72, -6.7, 29.31], [-3.87, -2.25, 6.91], [-5.81, -1.13, 7.97], [-5.81, -1.12, 10.25], [-3.87, -2.24, 11.69], [-3.87, 0.0, 13.12], [-5.81, -3.36, 15.41], [-3.87, -2.24, 16.46], [-3.87, 0.0, 19.78], [-3.87, -2.24, 20.83], [-3.87, -2.24, 23.11], [-5.81, -3.36, 24.54], [-5.79, -1.13, 26.0], [-5.71, -1.18, 28.28], [-5.89, -3.44, 29.37], [-3.87, -8.96, 6.91], [1.94, -7.84, 7.97], [1.94, -7.83, 10.25], [-3.87, -8.95, 11.69], [-3.87, -6.71, 13.12], [1.94, -10.07, 15.41], [-3.87, -8.95, 16.46], [-3.87, -6.71, 19.78], [-3.87, -8.95, 20.83], [-3.87, -8.95, 23.11], [1.94, -10.07, 24.54], [1.96, -7.82, 25.97], [2.04, -7.83, 28.25], [1.83, -10.06, 29.32], [-5.81, -5.61, 6.91], [0.0, -4.49, 7.97], [0.0, -4.47, 10.25], [-5.81, -5.59, 11.69], [-5.81, -3.36, 13.12], [0.0, -6.71, 15.41], [-5.81, -5.59, 16.46], [-5.81, -3.36, 19.78], [-5.81, -5.59, 20.83], [-5.81, -5.59, 23.11], [0.0, -6.71, 24.54], [-0.02, -4.47, 26.01], [-0.07, -4.52, 28.3], [0.13, -6.76, 29.32], [0.0, -2.25, 6.91], [-1.93, -1.13, 7.97], [-1.94, -1.12, 10.25], [0.0, -2.24, 11.69], [0.0, 0.0, 13.12], [-1.94, -3.36, 15.41], [0.0, -2.24, 16.46], [0.0, 0.0, 19.78], [0.0, -2.24, 20.83], [0.0, -2.24, 23.11], [-1.94, -3.36, 24.54], [-1.93, -1.1, 25.92], [-1.85, -1.15, 28.2], [-2.07, -3.34, 29.3], [1.94, -12.32, 6.91], [0.0, -11.2, 7.97], [0.0, -11.18, 10.25], [1.94, -12.3, 11.69], [1.94, -10.07, 13.12], [0.0, -13.42, 15.41], [1.94, -12.3, 16.46], [1.94, -10.07, 19.78], [1.94, -12.3, 20.83], [1.94, -12.3, 23.11], [-3.87, 0.0, 24.54], [-0.03, -11.16, 25.98], [-0.04, -11.2, 28.26], [0.14, -13.41, 29.26], [-1.93, -12.32, 6.91], [-3.87, -11.2, 7.97], [-3.87, -11.18, 10.25], [-1.94, -12.3, 11.69], [-1.94, -10.07, 13.12], [-3.87, -13.42, 15.41], [-1.94, -12.3, 16.46], [-1.94, -10.07, 19.78], [-1.94, -12.3, 20.83], [-1.94, -12.3, 23.11], [0.0, 0.0, 24.54], [-3.88, -11.19, 26.04], [-3.99, -11.3, 28.34], [-7.61, -0.14, 29.37], [-1.94, -4.25, 43.52], [-0.48, -5.75, 43.27], [0.1, -4.26, 41.7], [-2.12, -4.25, 41.4], [-1.61, -5.74, 39.8], [0.04, -4.25, 39.48], [0.55, -5.74, 37.91], [-1.67, -5.74, 37.59], [-1.16, -4.25, 36.01], [0.49, -5.75, 35.7], [-2.88, -5.74, 34.1], [-1.21, -4.26, 33.77], [-0.75, -5.75, 32.28], [0.93, -7.19, 31.93], [-5.82, -2.76, 43.52], [-4.35, -4.26, 43.27], [-3.78, -2.76, 41.7], [-5.99, -2.76, 41.4], [-5.48, -4.25, 39.8], [-3.84, -2.76, 39.48], [-3.32, -4.25, 37.91], [-5.55, -4.25, 37.59], [-5.03, -2.76, 36.0], [-3.38, -4.25, 35.69], [0.99, -4.25, 34.1], [-5.09, -2.75, 33.77], [-4.63, -4.26, 32.28], [-2.95, -5.82, 31.94], [-1.94, -1.27, 43.52], [-0.48, -2.76, 43.27], [0.1, -1.27, 41.7], [-2.12, -1.27, 41.4], [-1.61, -2.76, 39.8], [0.04, -1.27, 39.48], [0.55, -2.76, 37.91], [-1.67, -2.76, 37.59], [-1.16, -1.27, 36.01], [0.49, -2.76, 35.69], [-2.89, -2.76, 34.09], [-1.22, -1.27, 33.79], [-0.76, -2.76, 32.27], [0.98, -4.28, 31.94], [-1.94, -13.2, 43.52], [-4.35, -1.27, 43.27], [0.1, -13.2, 41.7], [-2.12, -13.2, 41.4], [-5.48, -1.27, 39.8], [0.04, -13.2, 39.48], [-3.32, -1.27, 37.91], [-5.55, -1.27, 37.59], [-1.16, -13.2, 36.0], [-3.38, -1.27, 35.69], [-6.76, -1.27, 34.1], [-1.22, -13.2, 33.78], [-4.64, -1.25, 32.26], [-2.89, -2.75, 31.93], [1.93, -11.71, 43.52], [3.4, -13.2, 43.27], [-3.78, -11.71, 41.7], [1.76, -11.71, 41.4], [2.27, -13.2, 39.8], [-3.84, -11.71, 39.48], [-3.32, -13.2, 37.91], [2.2, -13.2, 37.59], [2.72, -11.71, 36.01], [-3.38, -13.2, 35.7], [0.99, -13.2, 34.09], [2.66, -11.71, 33.79], [3.14, -13.2, 32.32], [-6.84, -1.19, 31.92], [-1.94, -10.22, 43.52], [-0.48, -11.71, 43.27], [0.1, -10.22, 41.7], [-2.12, -10.22, 41.4], [-1.61, -11.71, 39.8], [0.04, -10.22, 39.48], [0.55, -11.71, 37.91], [-1.67, -11.71, 37.59], [-1.16, -10.22, 36.0], [0.49, -11.71, 35.69], [-2.88, -11.7, 34.08], [-1.21, -10.22, 33.76], [-0.75, -11.72, 32.26], [0.92, -13.22, 31.91], [1.93, -8.73, 43.52], [-4.35, -10.22, 43.27], [-3.78, -8.73, 41.7], [1.76, -8.73, 41.4], [2.27, -10.22, 39.8], [-3.84, -8.73, 39.48], [-3.32, -10.22, 37.91], [2.2, -10.22, 37.59], [-5.03, -8.72, 36.01], [-3.38, -10.22, 35.69], [0.99, -10.22, 34.1], [-5.09, -8.72, 33.79], [-4.62, -10.22, 32.28], [-2.94, -11.77, 31.93], [-1.94, -7.24, 43.52], [-0.48, -8.73, 43.27], [0.1, -7.24, 41.7], [-2.12, -7.24, 41.4], [-1.61, -8.73, 39.8], [0.04, -7.24, 39.48], [0.55, -8.72, 37.91], [-1.67, -8.73, 37.59], [-1.16, -7.24, 36.01], [0.49, -8.73, 35.69], [-2.88, -8.73, 34.09], [-1.21, -7.24, 33.79], [-0.75, -8.71, 32.27], [0.99, -10.21, 31.92], [-5.82, -5.75, 43.52], [-4.35, -7.24, 43.27], [-3.78, -5.75, 41.7], [-5.99, -5.75, 41.4], [-5.48, -7.24, 39.8], [-3.84, -5.74, 39.48], [-3.32, -7.23, 37.91], [-5.55, -7.23, 37.59], [-5.03, -5.74, 36.01], [-3.38, -7.23, 35.7], [1.0, -7.24, 34.11], [-5.08, -5.74, 33.8], [-4.61, -7.23, 32.31], [-2.92, -8.67, 31.95]], "largest_force_eV_per_A": 0.056}, "notes_on_the_results": {"warnings": ["The Fermi level has reached r²SCAN's own conduction band, whose carriers hold it back, so the barriers are less sure. The edges are read just behind the relaxed atoms."]}, "run_times": ["structure search with the learned potential PET-MAD and D3 (238 atoms): 228 s on 16 vCPUs (AMD EPYC).", "r²SCAN+rVV10 potentials and edges of a bulk crystal in our DFT code (7 atoms): 10 s on 16 vCPUs (AMD EPYC).", "HSE06 band edges of a bulk crystal in our DFT code (7 atoms): 10 s on 16 vCPUs (AMD EPYC).", "r²SCAN+rVV10 relaxation of a slab in our DFT code, 3 runs (112 to 238 atoms): 141 to 802 s each on 16 vCPUs (Intel Xeon).", "r²SCAN+rVV10 single point of a slab in our DFT code (238 atoms): 421 s on 60 vCPUs (AMD EPYC).", "r²SCAN+rVV10 single point of a slab in our DFT code, 2 runs (112 to 126 atoms): 192 to 204 s each on 16 vCPUs (Intel Xeon)."]}